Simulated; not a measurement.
{"formula": "CsNbS6", "space_group": "Cc", "property": "effective masses", "method": {"name": "r²SCAN+rVV10 without spin–orbit coupling or phonons, as the bare bands' conductivity masses, averaged over each edge's carriers at 300 K", "program": "The DFT code and BoltzTraP2 26.3.1"}, "notes": ["A carrier's mass is the harmonic mean over directions.", "The distance to the next band is the least at one k-point, among the states within 0.1 eV of the edge.", "Coordinates of k are in the reciprocal axes of the conventional cell.", "The remaining notes are on the crystal's structure and ground state.", "The gap in r²SCAN+rVV10 is typically 20 to 30% too narrow, by our tests."], "caution": "Some of these results are doubtful; see the notes after them.", "structure": {"cell": {"a": 8.473, "b": 14.114, "c": 7.187, "beta": 83.52}, "sites": [["Cs", "4a", 0, 0.1615, 0], ["Nb", "4a", 0.0163, 0.4832, 0.6787], ["S", "4a", 0.0874, 0.3158, 0.5713], ["S", "4a", 0.199, 0.3782, 0.1105], ["S", "4a", 0.2301, 0.0368, 0.3145], ["S", "4a", 0.2427, 0.4768, 0.8982], ["S", "4a", 0.3875, 0.1012, 0.4705], ["S", "4a", 0.4208, 0.1192, 0.9273]], "relaxed_in": "r²SCAN+rVV10", "starting_structure": "a guess, made by putting other elements into another crystal's structure, and relaxing or resizing it with learned potentials"}, "values": {"electron_mass_mₑ": 3.8, "electron_masses_by_direction_mₑ": {"at 2° from [101]": 2.5, "at 11° from [10−1]": 4.2, "along b": 6.2}, "electron_density_of_states_mass_mₑ": 4.4, "effective_density_of_conduction_states_at_300_K_per_cm3": 2.3e+20, "conduction_bottom_at": "near k = (0.07, 0, −0.19)", "distance_to_the_next_conduction_band_eV": 0.04, "hole_mass_mₑ": 6.9, "hole_masses_by_direction_mₑ": {"at 16° from c": 3.8, "at 16° from the normal to the bc plane": 9.1, "along b": 16}, "hole_density_of_states_mass_mₑ": 9.9, "effective_density_of_valence_states_at_300_K_per_cm3": 7.9e+20, "valence_top_at": "near k = (0.2, 0.98, −0.35)", "distance_to_the_next_valence_band_eV": 0.0}, "ground_state": {"method": "r²SCAN+rVV10", "program": "dft", "energy_above_hull_meV_per_atom": 4, "magnetic_order": "none"}, "notes_on_the_results": {"notes": ["The remaining notes are on the crystal's structure and ground state.", "The crystal's relaxation moved far from the starting structure."], "on_the_method": {"known_error": "We have no test on bands as narrow as its electrons' and holes', whose masses depend strongly on the functional, and whose real carriers often hop as small polarons."}}, "run_times": {"this_property": ["r²SCAN+rVV10 single point with band energies, 5 runs (16 atoms, 24 k-points): from 11 s (bands at 44 k-points) to 99 s (bands at 320 k-points) on 16 vCPUs, summing to 3.1 min.", "r²SCAN+rVV10 single point with band energies (16 atoms, 24 k-points, bands at 2 k-points): 21 s on 4 vCPUs (Intel Xeon).", "BoltzTraP2, band interpolation and Boltzmann transport (16 atoms, 7 bands, 545 irreducible k-points): 5 s on 4 vCPUs (AMD EPYC).", "Together these used 52 vCPU-minutes."]}}